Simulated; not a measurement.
{"subject": "Diffusion of Zn along the Σ13 (320)[001] symmetric tilt boundary of Cu (fcc)", "series": ["Solutes and the host's own atoms diffusing along the Σ13 (320)[001] symmetric tilt boundary of Cu (fcc), in which the moving element changes", "Diffusion of Zn along grain boundaries of Cu (fcc), in which the boundary changes", "Diffusion of Zn along the Σ13 (320)[001] symmetric tilt boundary of metals, in which the host changes"], "method": "Plane-wave PAW r²SCAN, at a cutoff of 450 eV, with no spin–orbit coupling, zero-point energy, tunnelling or entropy. The periodic cell has 150 sites and one defect, 8.4 Å from its images. Its size is fixed, as are the atoms at its second boundary, 12.6 Å away. The perfect crystal's cell has 108 sites, and meshes that are about as dense. A learned potential proposed the defect's forms and the hops between them, some of several atoms at once, within about 4.5 Å of the boundary. An optimiser of ours then relaxed on r²SCAN's forces the forms that might be lowest, and the forms and saddles of the lowest routes, aiming at 0.03 eV/Å, on 6 k-points and with a Gaussian smearing of 0.25 eV. Those runs had no spin. It passed by those of the host's hops that the potential, corrected by the case's DFT results, put about 0.3 eV or more under their route's top. Hops in which atoms pass from site to site in a ring round the cell were left out. Each relaxed hop was traced from end to end, in steps that move no atom by more than about 1 Å, so a short one may have no points but its ends and its top. No frequencies were calculated. Each energy is a single point on 35 k-points, with a search for lower electronic states, extrapolated from a smearing of 0.15 eV. There the program solves a few k-points and interpolates to the rest, and the search's trials take a coarser mesh. The other methods are such single points on r²SCAN's deciding structures, on 35 k-points, scaled to their own volume of Cu: PBEsol (360 eV, lengths × 0.9964) and RPBE (360 eV, lengths × 1.0269). Lengths, charges and moments are r²SCAN's. A route is a chain of hops that carries Zn on without end, at least partly along the named direction, and its migration barrier is its highest point over that defect's lowest form. A guest and its vacancy or extra atom travel together, within about half the cell's width, so routes on which they part are left out. Each activation energy counts from the lowest state in its own cell, so where the boundary binds the mover it can have a higher one than the crystal and still carry more. An activation energy adds the cost of forming that defect from the lowest state of Zn in the same cell, with the host's atoms taken from or given to the perfect crystal.", "known_errors": "In random cases without a gap, a second search, twice as hard and on another potential, changed the easiest direction's value by 0.03 eV on average (2% of the mean value), and by over 0.1 eV in 4 of 32, and the other direction's by 0.02 eV on average (1% of the mean value), and by over 0.1 eV in 3 of 32. In tests, mostly of metals' grain boundaries, a new search in a cell of about twice the area changed the easiest direction's value by 0.15 eV on average (8% of the mean value), and by over 0.1 eV in 7 of 12, and the other direction's by 0.13 eV on average (6% of the mean value), and by over 0.1 eV in 3 of 11. One ordered boundary or interface at 0 K isn't a real one, which is more disordered and has many routes.", "lab_check": "This sort missed its lab check, of activation energies in metals. Differences between guests in one metal were off by 0.41 eV, or 148% of their measured size. Differences between metals' self-diffusion were off by 0.50 eV, or 54% of their measured size. Most guests' measurements are of the triple product, which includes segregation, and were compared with the route's top over the guest in the perfect crystal. The median of three of our higher-energy boundaries stood for a polycrystal. Each was taken in its easiest direction, though a real polycrystal needs the harder ones too.", "clean_boundary": {"method": "r²SCAN", "crystal": "fcc", "sigma": 13, "disorientation_deg": 22.62, "energy_J_m2": 0.842, "excess_volume_A": 0.23, "work_of_separation_J_m2": 3.01, "roomiest_hole_radius_A": 1.97, "roomiest_hole_radius_in_the_bulk_A": 1.79, "repeat_in_coincidence_cells": 1, "found_by": "A search of 3,648 trials on interatomic potentials, ranked by the learned PET-MAD, varied the grains' slide, the boundary's number of atoms and its repeat, at the crystal's composition. r²SCAN relaxed the lowest candidates, and this is the lowest of those that ended soundly, or the simplest that ties with it. Another form lies within 3% of its energy."}, "doubts": ["Some of these results are doubtful; see the notes after them."], "in_the_perfect_crystal": [{"defect": "Zn on a site", "searched": {"PET-MAD": {"starts": 5, "forms": 1}, "r²SCAN": {"forms": 1}}, "forms": [{"form": "A", "Zn": {"neighbours_A": {"Cu": [2.54, 2.54, 2.54, 2.54, 2.54, 2.54, 2.54, 2.54, 2.54, 2.55, 2.55, 2.55]}, "next_atom_beyond_those_A": 3.58, "Voronoi_volume_A3": 11.6, "from_the_nearest_Cu_site_A": 0.0, "Bader_charge_e": 0.24}, "over_the_lowest_form_eV": {"r²SCAN": 0.0}}], "lowest_form_over_the_lowest_state_of_Zn_here_eV": {"r²SCAN": 0.0, "PBEsol": 0.0, "RPBE": 0.0}}, {"defect": "Zn in place of Cu, with one Cu vacancy", "searched": {"PET-MAD": {"starts": 20, "forms": 8, "paths": 21}, "r²SCAN": {"forms": 8, "paths": 2, "further_tops_looked_at": 9}}, "forms": [{"form": "A", "Zn": {"neighbours_A": {"Cu": [2.5, 2.51, 2.51, 2.51, 2.53, 2.53, 2.56, 2.56, 2.57, 2.57, 2.6]}, "next_atom_beyond_those_A": 3.5, "Voronoi_volume_A3": 12.6, "from_the_nearest_Cu_site_A": 0.07, "Bader_charge_e": 0.24}, "emptiest_Cu_site_before_it_was_emptied": {"neighbours_A": {"Cu": [2.53, 2.53, 2.53, 2.53, 2.53, 2.53, 2.53, 2.53, 2.53, 2.53, 2.53, 2.53]}, "next_atom_beyond_those_A": 3.58, "Voronoi_volume_A3": 11.4}, "nearest_atom_to_that_site_now_A": 2.46, "Zn_to_that_A": 2.46, "over_the_lowest_form_eV": {"r²SCAN": 0.0}}, {"form": "B", "Zn": {"neighbours_A": {"Cu": [2.54, 2.54, 2.54, 2.54, 2.54, 2.54, 2.55, 2.55, 2.55, 2.55, 2.55, 2.55]}, "next_atom_beyond_those_A": 3.58, "Voronoi_volume_A3": 11.7, "from_the_nearest_Cu_site_A": 0.0, "Bader_charge_e": 0.25}, "emptiest_Cu_site_before_it_was_emptied": {"neighbours_A": {"Cu": [2.53, 2.53, 2.53, 2.53, 2.53, 2.53, 2.53, 2.53, 2.53, 2.53, 2.53, 2.53]}, "next_atom_beyond_those_A": 3.58, "Voronoi_volume_A3": 11.4}, "nearest_atom_to_that_site_now_A": 2.49, "Zn_to_that_A": 7.58, "over_the_lowest_form_eV": {"r²SCAN": 0.06}}, {"form": "C", "Zn": {"neighbours_A": {"Cu": [2.53, 2.54, 2.54, 2.54, 2.54, 2.54, 2.55, 2.55, 2.55, 2.55, 2.55, 2.55]}, "next_atom_beyond_those_A": 3.57, "Voronoi_volume_A3": 11.7, "from_the_nearest_Cu_site_A": 0.01, "Bader_charge_e": 0.24}, "emptiest_Cu_site_before_it_was_emptied": {"neighbours_A": {"Cu": [2.53, 2.53, 2.53, 2.53, 2.53, 2.53, 2.53, 2.53, 2.53, 2.53, 2.53, 2.53]}, "next_atom_beyond_those_A": 3.58, "Voronoi_volume_A3": 11.4}, "nearest_atom_to_that_site_now_A": 2.49, "Zn_to_that_A": 4.37, "over_the_lowest_form_eV": {"r²SCAN": 0.07}}], "lowest_form_over_the_lowest_state_of_Zn_here_eV": {"r²SCAN": 1.09, "PBEsol": 1.18, "RPBE": 0.94}, "main_hops": [{"hop": 1, "between_forms": ["A", "A"], "atoms_that_move_A": [["Zn", 2.39]], "Zn_at_the_top": {"neighbours_A": {"Cu": [2.34, 2.35, 2.35, 2.35, 2.73, 2.73, 2.74, 2.74]}, "next_atom_beyond_those_A": 3.32, "Voronoi_volume_A3": 14.5, "Bader_charge_e": 0.32}, "top_over_its_two_ends_eV": {"r²SCAN": [0.59, 0.59]}, "top_over_the_lowest_form_eV": {"r²SCAN": 0.59}}, {"hop": 2, "between_forms": ["A", "C"], "atoms_that_move_A": [["Cu", 2.46]], "Cu_at_the_top": {"neighbours_A": {"Cu": [2.33, 2.34, 2.34, 2.34, 2.72, 2.72, 2.72, 2.72]}, "next_atom_beyond_those_A": 3.27, "Voronoi_volume_A3": 14.4, "Bader_charge_e": 0.08}, "top_over_its_two_ends_eV": {"r²SCAN": [0.81, 0.74]}, "top_over_the_lowest_form_eV": {"r²SCAN": 0.81}}], "lowest_route_in_any_direction": {"hops_in_a_repeat": 7, "repeat_A": 2.53, "highest_hop": 2, "migration_barrier_eV": {"r²SCAN": 0.81, "PBEsol": 0.82, "RPBE": 0.7}}}, {"defect": "Zn as an interstitial, or on a site beside an interstitial Cu atom", "not_calculated": "The learned potential put this defect's forms, and any routes that it found, over 1 eV above another's."}], "at_the_boundary": [{"defect": "Zn on a site", "searched": {"PET-MAD": {"starts": 26, "forms": 10}, "r²SCAN": {"forms": 3}}, "forms": [{"form": "A", "Zn": {"height_A": 0.0, "neighbours_A": {"Cu": [2.67, 2.67, 2.67, 2.68, 2.68, 2.68, 2.68, 2.68, 2.68, 2.68, 2.7, 2.78, 2.79]}, "next_atom_beyond_those_A": 3.57, "Voronoi_volume_A3": 13.7, "from_the_nearest_Cu_site_A": 0.02, "Bader_charge_e": 0.29}, "over_the_lowest_form_eV": {"r²SCAN": 0.0}}, {"form": "B", "Zn": {"height_A": 1.66, "neighbours_A": {"Cu": [2.42, 2.42, 2.47, 2.52, 2.52, 2.65, 2.65, 2.65, 2.67, 2.73, 2.73]}, "next_atom_beyond_those_A": 3.29, "Voronoi_volume_A3": 12.8, "from_the_nearest_Cu_site_A": 0.08, "Bader_charge_e": 0.26}, "over_the_lowest_form_eV": {"r²SCAN": 0.09}}], "lowest_form_over_the_lowest_state_of_Zn_here_eV": {"r²SCAN": 0.0, "PBEsol": 0.0, "RPBE": 0.0}}, {"defect": "Zn in place of Cu, with one Cu vacancy", "searched": {"PET-MAD": {"starts": 207, "forms": 165, "paths": 171}, "r²SCAN": {"forms": 18, "paths": 12, "further_tops_looked_at": 3}}, "forms": [{"form": "A", "Zn": {"height_A": 1.3, "neighbours_A": {"Cu": [2.44, 2.5, 2.55, 2.6, 2.66, 2.67, 2.69, 2.78, 2.88, 2.9, 2.92, 3.0, 3.0]}, "next_atom_beyond_those_A": 3.16, "Voronoi_volume_A3": 13.9, "from_the_nearest_Cu_site_A": 0.6, "Bader_charge_e": 0.3}, "emptiest_Cu_site_before_it_was_emptied": {"height_A": 1.13, "neighbours_A": {"Cu": [2.27, 2.36, 2.41, 2.41, 2.45, 2.45, 2.51, 2.51, 2.53, 2.68]}, "next_atom_beyond_those_A": 3.32, "Voronoi_volume_A3": 11.3}, "nearest_atom_to_that_site_now_A": 1.82, "Zn_to_that_A": 1.94, "over_the_lowest_form_eV": {"r²SCAN": 0.0}}, {"form": "B", "Zn": {"height_A": 0.01, "neighbours_A": {"Cu": [2.61, 2.63, 2.64, 2.64, 2.67, 2.67, 2.69, 2.69, 2.69, 2.71, 2.72, 2.77, 2.77]}, "next_atom_beyond_those_A": 3.56, "Voronoi_volume_A3": 13.4, "from_the_nearest_Cu_site_A": 0.07, "Bader_charge_e": 0.28}, "emptiest_Cu_site_before_it_was_emptied": {"height_A": 1.13, "neighbours_A": {"Cu": [2.27, 2.36, 2.41, 2.41, 2.45, 2.45, 2.51, 2.51, 2.53, 2.68]}, "next_atom_beyond_those_A": 3.32, "Voronoi_volume_A3": 11.3}, "nearest_atom_to_that_site_now_A": 1.78, "Zn_to_that_A": 4.48, "over_the_lowest_form_eV": {"r²SCAN": 0.03}}, {"form": "C", "Zn": {"height_A": 0.49, "neighbours_A": {"Cu": [2.44, 2.44, 2.51, 2.51, 2.54, 2.72, 2.73, 2.74, 2.77, 2.77, 2.8]}, "next_atom_beyond_those_A": 3.23, "Voronoi_volume_A3": 13.5, "from_the_nearest_Cu_site_A": 0.67, "Bader_charge_e": 0.26}, "emptiest_Cu_site_before_it_was_emptied": {"height_A": 1.13, "neighbours_A": {"Cu": [2.27, 2.36, 2.41, 2.41, 2.45, 2.45, 2.51, 2.51, 2.53, 2.68]}, "next_atom_beyond_those_A": 3.32, "Voronoi_volume_A3": 11.3}, "nearest_atom_to_that_site_now_A": 1.63, "Zn_to_that_A": 1.63, "over_the_lowest_form_eV": {"r²SCAN": 0.04}}, {"form": "D", "Zn": {"height_A": 1.18, "neighbours_A": {"Cu": [2.29, 2.33, 2.4, 2.44, 2.47, 2.5, 2.51, 2.53, 2.63, 2.71]}, "next_atom_beyond_those_A": 3.08, "Voronoi_volume_A3": 11.5, "from_the_nearest_Cu_site_A": 0.12, "Bader_charge_e": 0.17}, "emptiest_Cu_site_before_it_was_emptied": {"height_A": 1.13, "neighbours_A": {"Cu": [2.27, 2.36, 2.41, 2.41, 2.45, 2.45, 2.51, 2.51, 2.53, 2.68]}, "next_atom_beyond_those_A": 3.32, "Voronoi_volume_A3": 11.3}, "nearest_atom_to_that_site_now_A": 1.79, "Zn_to_that_A": 3.52, "over_the_lowest_form_eV": {"r²SCAN": 0.17}}, {"form": "E", "Zn": {"height_A": 1.07, "neighbours_A": {"Cu": [2.29, 2.38, 2.42, 2.43, 2.47, 2.5, 2.52, 2.55, 2.56, 2.6]}, "next_atom_beyond_those_A": 3.29, "Voronoi_volume_A3": 11.6, "from_the_nearest_Cu_site_A": 0.17, "Bader_charge_e": 0.19}, "emptiest_Cu_site_before_it_was_emptied": {"height_A": 1.13, "neighbours_A": {"Cu": [2.27, 2.36, 2.41, 2.41, 2.45, 2.45, 2.51, 2.51, 2.53, 2.68]}, "next_atom_beyond_those_A": 3.32, "Voronoi_volume_A3": 11.3}, "nearest_atom_to_that_site_now_A": 1.77, "Zn_to_that_A": 4.17, "over_the_lowest_form_eV": {"r²SCAN": 0.18}}, {"form": "F", "Zn": {"height_A": 1.19, "neighbours_A": {"Cu": [2.49, 2.5, 2.5, 2.51, 2.53, 2.56, 2.61, 2.63, 2.66, 2.7, 2.74]}, "next_atom_beyond_those_A": 3.37, "Voronoi_volume_A3": 13.2, "from_the_nearest_Cu_site_A": 0.14, "Bader_charge_e": 0.24}, "emptiest_Cu_site_before_it_was_emptied": {"height_A": 0.0, "neighbours_A": {"Cu": [2.47, 2.47, 2.49, 2.49, 2.49, 2.49, 2.51, 2.51, 2.51, 2.51, 2.67]}, "next_atom_beyond_those_A": 3.33, "Voronoi_volume_A3": 11.8}, "nearest_atom_to_that_site_now_A": 2.36, "Zn_to_that_A": 2.36, "over_the_lowest_form_eV": {"r²SCAN": 0.89}}, {"form": "G", "Zn": {"height_A": 0.09, "neighbours_A": {"Cu": [2.46, 2.46, 2.47, 2.5, 2.52, 2.56, 2.56, 2.63, 2.63, 2.63]}, "next_atom_beyond_those_A": 3.23, "Voronoi_volume_A3": 13.5, "from_the_nearest_Cu_site_A": 0.2, "Bader_charge_e": 0.26}, "emptiest_Cu_site_before_it_was_emptied": {"height_A": 1.27, "neighbours_A": {"Cu": [2.47, 2.49, 2.49, 2.51, 2.51, 2.53, 2.54, 2.59, 2.62, 2.62, 2.65, 2.65]}, "next_atom_beyond_those_A": 3.49, "Voronoi_volume_A3": 11.8}, "nearest_atom_to_that_site_now_A": 2.31, "Zn_to_that_A": 2.31, "over_the_lowest_form_eV": {"r²SCAN": 1.01}}], "lowest_form_over_the_lowest_state_of_Zn_here_eV": {"r²SCAN": 0.23, "PBEsol": 0.22, "RPBE": 0.18}, "main_hops": [{"hop": 1, "between_forms": ["A", "D"], "atoms_that_move_A": [["Cu", 1.87], ["Zn", 1.83]], "Zn_at_the_top": {"height_A": 1.23, "neighbours_A": {"Cu": [2.35, 2.36, 2.39, 2.46, 2.46, 2.51, 2.57, 2.62]}, "next_atom_beyond_those_A": 3.14, "Voronoi_volume_A3": 13.0, "Bader_charge_e": 0.23}, "top_over_its_two_ends_eV": {"r²SCAN": [0.49, 0.32]}, "top_over_the_lowest_form_eV": {"r²SCAN": 0.49}}, {"hop": 2, "between_forms": ["one that isn't listed", "one that isn't listed"], "atoms_that_move_A": [["Cu", 1.91], ["Cu", 1.91]], "Cu_at_the_top": {"height_A": 1.24, "neighbours_A": {"Cu": [2.34, 2.34, 2.36, 2.43, 2.47, 2.51, 2.56, 2.56]}, "next_atom_beyond_those_A": 3.11, "Voronoi_volume_A3": 12.8, "Bader_charge_e": -0.01}, "top_over_the_lowest_form_eV": {"r²SCAN": 0.58}}, {"hop": 3, "between_forms": ["E", "C"], "atoms_that_move_A": [["Cu", 2.01], ["Cu", 1.91]], "Cu_at_the_top": {"height_A": 1.27, "neighbours_A": {"Cu": [2.32, 2.33, 2.43, 2.46, 2.51, 2.55, 2.59], "Zn": [2.36]}, "next_atom_beyond_those_A": 3.21, "Voronoi_volume_A3": 12.8, "Bader_charge_e": -0.04}, "top_over_its_two_ends_eV": {"r²SCAN": [0.42, 0.57]}, "top_over_the_lowest_form_eV": {"r²SCAN": 0.6}}, {"hop": 4, "between_forms": ["F", "G"], "atoms_that_move_A": [["Zn", 2.18]], "Zn_at_the_top": {"height_A": 0.54, "neighbours_A": {"Cu": [2.37, 2.39, 2.47, 2.48, 2.55, 2.59, 2.64, 2.82]}, "next_atom_beyond_those_A": 3.12, "Voronoi_volume_A3": 14.5, "Bader_charge_e": 0.3}, "top_over_its_two_ends_eV": {"r²SCAN": [0.32, 0.2]}, "top_over_the_lowest_form_eV": {"r²SCAN": 1.21}}], "lowest_route_along_[001]": {"hops_in_a_repeat": 9, "repeat_A": {"[001]": 3.58, "[2-30]": 0.0}, "highest_hop": 3, "migration_barrier_eV": {"r²SCAN": 0.6, "PBEsol": 0.64, "RPBE": 0.52}}, "lowest_route_along_[2-30]": {"hops_in_a_repeat": 15, "repeat_A": {"[001]": 1.79, "[2-30]": 6.45}, "highest_hop": 4, "migration_barrier_eV": {"r²SCAN": 1.21, "PBEsol": 1.32, "RPBE": 1.05}}}, {"defect": "Zn as an interstitial, or on a site beside an interstitial Cu atom", "searched": {"PET-MAD": {"starts": 139, "forms": 27, "paths": 140}, "r²SCAN": {"forms": 6, "paths": 5, "further_tops_looked_at": 4}}, "forms": [{"form": "A", "Zn": {"height_A": 0.0, "neighbours_A": {"Cu": [2.66, 2.66, 2.66, 2.66, 2.67, 2.67, 2.67, 2.67, 2.75, 2.76, 2.78, 2.86, 2.86, 3.28, 3.28]}, "next_atom_beyond_those_A": 3.92, "Voronoi_volume_A3": 14.0, "from_the_nearest_Cu_site_A": 0.06, "Bader_charge_e": 0.31}, "Cu_atom_farthest_off_a_site": {"height_A": 0.0, "neighbours_A": {"Cu": [2.24, 2.24, 2.39, 2.39, 2.48, 2.48, 2.48, 2.48, 2.58, 2.76, 2.77]}, "next_atom_beyond_those_A": 3.41, "Voronoi_volume_A3": 10.8, "from_the_nearest_Cu_site_A": 1.75}, "Zn_to_that_A": 5.36, "host_atoms_well_off_their_sites": 1, "over_the_lowest_form_eV": {"r²SCAN": 0.0}}, {"form": "B", "Zn": {"height_A": 0.0, "neighbours_A": {"Cu": [2.41, 2.51, 2.52, 2.61, 2.61, 2.61, 2.71, 2.71, 2.78, 2.78, 2.83, 2.83]}, "next_atom_beyond_those_A": 3.23, "Voronoi_volume_A3": 13.3, "from_the_nearest_Cu_site_A": 0.31, "Bader_charge_e": 0.29}, "Cu_atom_farthest_off_a_site": {"height_A": 0.0, "neighbours_A": {"Cu": [2.24, 2.24, 2.39, 2.47, 2.47, 2.49, 2.49, 2.57, 2.79, 2.79], "Zn": [2.41]}, "next_atom_beyond_those_A": 3.4, "Voronoi_volume_A3": 10.9, "from_the_nearest_Cu_site_A": 1.75}, "Zn_to_that_A": 2.41, "host_atoms_well_off_their_sites": 1, "over_the_lowest_form_eV": {"r²SCAN": 0.05}}, {"form": "C", "Zn": {"height_A": 0.0, "neighbours_A": {"Cu": [2.5, 2.5, 2.51, 2.52, 2.52, 2.52, 2.57, 2.57, 2.57, 2.58, 2.62]}, "next_atom_beyond_those_A": 3.38, "Voronoi_volume_A3": 12.3, "from_the_nearest_Cu_site_A": 0.09, "Bader_charge_e": 0.24}, "Cu_atom_farthest_off_a_site": {"height_A": 0.0, "neighbours_A": {"Cu": [2.24, 2.24, 2.39, 2.4, 2.48, 2.48, 2.48, 2.49, 2.59, 2.75, 2.75]}, "next_atom_beyond_those_A": 3.42, "Voronoi_volume_A3": 10.8, "from_the_nearest_Cu_site_A": 1.75}, "Zn_to_that_A": 4.14, "host_atoms_well_off_their_sites": 1, "over_the_lowest_form_eV": {"r²SCAN": 0.14}}, {"form": "D", "Zn": {"height_A": 0.0, "neighbours_A": {"Cu": [2.26, 2.26, 2.4, 2.4, 2.51, 2.51, 2.51, 2.51, 2.63, 2.75, 2.75]}, "next_atom_beyond_those_A": 3.44, "Voronoi_volume_A3": 11.1, "from_the_nearest_Cu_site_A": 1.74, "Bader_charge_e": 0.17}, "over_the_lowest_form_eV": {"r²SCAN": 0.23}}], "lowest_form_over_the_lowest_state_of_Zn_here_eV": {"r²SCAN": 0.28, "PBEsol": 0.28, "RPBE": 0.25}, "main_hops": [{"hop": 1, "between_forms": ["D", "B"], "atoms_that_move_A": [["Cu", 1.88], ["Zn", 1.86]], "Zn_at_the_top": {"height_A": 0.0, "neighbours_A": {"Cu": [2.31, 2.31, 2.31, 2.43, 2.43, 2.54, 2.56, 2.56]}, "next_atom_beyond_those_A": 3.07, "Voronoi_volume_A3": 12.3, "Bader_charge_e": 0.22}, "top_over_its_two_ends_eV": {"r²SCAN": [0.4, 0.58]}, "top_over_the_lowest_form_eV": {"r²SCAN": 0.62}}, {"hop": 2, "between_forms": ["B", "B"], "atoms_that_move_A": [["Cu", 2.46], ["Cu", 2.46]], "Cu_at_the_top": {"height_A": 0.44, "neighbours_A": {"Cu": [2.25, 2.3, 2.35, 2.48, 2.49, 2.51, 2.57], "Zn": [2.44]}, "next_atom_beyond_those_A": 2.93, "Voronoi_volume_A3": 12.2, "Bader_charge_e": -0.03}, "top_over_its_two_ends_eV": {"r²SCAN": [0.9, 0.9]}, "top_over_the_lowest_form_eV": {"r²SCAN": 0.94}}, {"hop": 3, "between_forms": ["C", "C"], "atoms_that_move_A": [["Cu", 2.72], ["Cu", 2.72], ["Cu", 2.09]], "Cu_at_the_top": {"height_A": 0.01, "neighbours_A": {"Cu": [2.34, 2.35, 2.35, 2.4, 2.41, 2.41, 2.79, 2.8, 2.87, 2.88]}, "next_atom_beyond_those_A": 3.37, "Voronoi_volume_A3": 12.6, "Bader_charge_e": 0.01}, "top_over_its_two_ends_eV": {"r²SCAN": [1.28, 1.28]}, "top_over_the_lowest_form_eV": {"r²SCAN": 1.42}}, {"hop": 4, "between_forms": ["D", "C"], "atoms_that_move_A": [["Zn", 2.75], ["Cu", 2.73], ["Cu", 2.08]], "Zn_at_the_top": {"height_A": 0.0, "neighbours_A": {"Cu": [2.33, 2.33, 2.34, 2.34, 2.44, 2.44, 2.45, 2.51, 2.52]}, "next_atom_beyond_those_A": 3.01, "Voronoi_volume_A3": 11.3, "Bader_charge_e": 0.22}, "top_over_its_two_ends_eV": {"r²SCAN": [1.2, 1.28]}, "top_over_the_lowest_form_eV": {"r²SCAN": 1.43}}], "lowest_route_along_[001]": {"hops_in_a_repeat": 3, "repeat_A": {"[001]": 3.58, "[2-30]": 0.0}, "highest_hop": 2, "migration_barrier_eV": {"r²SCAN": 0.94, "PBEsol": 0.97, "RPBE": 0.81}}, "lowest_route_along_[2-30]": {"hops_in_a_repeat": 5, "repeat_A": {"[001]": 1.79, "[2-30]": 6.45}, "highest_hop": 4, "migration_barrier_eV": {"r²SCAN": 1.43, "PBEsol": 1.48, "RPBE": 1.24}}}], "result": {"in the perfect crystal": {"carried_in_r²SCAN_by": "Zn in place of Cu, with one Cu vacancy", "activation_energy_eV": {"r²SCAN": 1.91, "PBEsol": 2.01, "RPBE": 1.64}}, "along [001]": {"carried_in_r²SCAN_by": "Zn in place of Cu, with one Cu vacancy", "activation_energy_eV": {"r²SCAN": 0.84, "PBEsol": 0.86, "RPBE": 0.7}}, "along [2-30]": {"carried_in_r²SCAN_by": "Zn in place of Cu, with one Cu vacancy", "activation_energy_eV": {"r²SCAN": 1.45, "PBEsol": 1.53, "RPBE": 1.23}}, "segregation_energy_eV_negative_if_bound": {"r²SCAN": -0.18, "PBEsol": -0.19, "RPBE": -0.16}, "easiest_top_over_the_lowest_state_in_the_perfect_crystal_eV": {"r²SCAN": 0.66, "PBEsol": 0.67, "RPBE": 0.54}, "easiest_direction_less_the_perfect_crystal_eV": {"r²SCAN": -1.07, "PBEsol": -1.15, "RPBE": -0.94}, "agreement": "The methods agree on the sign. In r²SCAN, PBEsol and RPBE the activation energy is lower along the boundary. They span 0.21 eV, or 18% of the largest.", "with_the_segregation_energy_counted": {"about": "That difference plus the segregation energy is the change in the activation energy of the flux of Zn, while it's dilute and in equilibrium with the perfect crystal. A strongly bound one soon fills its sites, and then gains less.", "easiest_direction_less_the_perfect_crystal_eV": {"r²SCAN": -1.25, "PBEsol": -1.34, "RPBE": -1.1}, "agreement": "The methods agree on the sign. In r²SCAN, PBEsol and RPBE that flux has a lower activation energy along the boundary. They span 0.24 eV, or 18% of the largest."}, "log10_rates": {"about": "The common logarithm of (kT/h) exp(−E/kT), per second, with that activation energy as E. The prefactor is assumed, and entropies and correlation are left out, so it may be off by a few powers of ten.", "at_100_C": {"easiest direction": {"r²SCAN": 1.5, "PBEsol": 1.3, "RPBE": 3.4, "spread": 2.1}, "perfect crystal": {"r²SCAN": -12.9, "PBEsol": -14.3, "RPBE": -9.3, "spread": 5.0}}, "at_400_C": {"easiest direction": {"r²SCAN": 6.9, "PBEsol": 6.7, "RPBE": 7.9, "spread": 1.2}, "perfect crystal": {"r²SCAN": -1.2, "PBEsol": -1.9, "RPBE": 0.9, "spread": 2.8}}}}, "structures": {"of": "Zn in place of Cu, with one Cu vacancy, at the boundary, relaxed in r²SCAN", "cell_A": [[5.3635, 6.4461, 0.0], [-5.3635, 6.4461, 0.0], [0.0, 0.0, 25.2424]], "boundary_at_z_A": 12.62, "symbols": "Cu Cu Cu Cu Cu Cu Cu Cu Cu Cu Cu Cu Cu Cu Cu Cu Cu Cu Cu Cu Cu Cu Cu Cu Cu Cu Cu Cu Cu Cu Cu Cu Cu Cu Cu Cu Cu Cu Cu Cu Cu Cu Cu Cu Cu Cu Cu Cu Cu Cu Cu Cu Cu Cu Cu Cu Cu Cu Cu Cu Cu Cu Cu Cu Cu Cu Cu Cu Cu Cu Cu Cu Cu Cu Cu Cu Cu Cu Cu Cu Cu Cu Cu Cu Cu Cu Cu Cu Cu Cu Cu Cu Cu Cu Cu Cu Cu Cu Cu Cu Cu Cu Cu Cu Cu Cu Cu Cu Cu Cu Cu Cu Cu Cu Cu Cu Cu Cu Cu Cu Cu Cu Cu Cu Cu Cu Cu Cu Cu Cu Cu Cu Cu Cu Cu Cu Cu Cu Cu Cu Cu Cu Cu Cu Cu Cu Cu Cu Zn", "lowest_form_A": [[-0.0, 8.95, 0.0], [1.79, 12.72, 0.0], [-0.0, 11.37, 1.13], [1.79, 7.45, 1.27], [1.79, 9.88, 1.74], [1.79, 9.88, 23.51], [1.79, 7.45, 23.97], [-0.0, 11.37, 24.11], [1.79, 2.5, 0.0], [3.58, 6.27, 0.0], [1.79, 4.93, 1.13], [3.58, 1.01, 1.27], [3.58, 3.43, 1.74], [3.58, 3.43, 23.51], [3.58, 1.01, 23.97], [1.79, 4.93, 24.11], [3.58, 8.95, 0.0], [5.36, 12.72, 0.0], [3.58, 11.37, 1.13], [5.36, 7.45, 1.27], [5.36, 9.88, 1.74], [5.36, 9.88, 23.51], [5.36, 7.45, 23.97], [3.58, 11.37, 24.11], [1.79, 12.39, 2.46], [0.0, 8.44, 2.72], [0.01, 10.86, 3.45], [1.79, 6.93, 3.83], [1.79, 9.38, 4.31], [1.79, 11.87, 4.9], [0.01, 7.9, 5.28], [0.02, 10.36, 5.88], [-1.78, 6.4, 6.33], [1.79, 8.88, 6.82], [1.79, 11.34, 7.38], [0.03, 7.38, 7.76], [0.04, 9.85, 8.4], [-0.0, 12.32, 8.82], [1.79, 8.36, 9.35], [1.79, 10.84, 9.94], [0.02, 6.86, 10.18], [0.03, 11.89, 11.37], [0.01, 6.67, 12.56], [1.8, 10.68, 12.77], [1.81, 8.15, 13.3], [-0.01, 12.04, 13.91], [0.05, 9.58, 14.3], [0.07, 7.07, 14.98], [1.79, 11.04, 15.35], [1.79, 8.57, 15.88], [-0.03, 12.5, 16.4], [0.02, 10.02, 16.86], [0.03, 7.53, 17.44], [1.79, 11.5, 17.86], [1.79, 9.01, 18.41], [-1.77, 6.52, 18.9], [0.01, 10.47, 19.36], [0.01, 8.0, 19.95], [1.79, 11.95, 20.34], [1.79, 9.45, 20.93], [1.79, 6.99, 21.41], [0.0, 10.91, 21.79], [0.0, 8.47, 22.51], [1.79, 12.42, 22.79], [3.58, 5.94, 2.46], [1.79, 1.99, 2.72], [1.79, 4.41, 3.45], [3.58, 0.49, 3.83], [3.58, 2.94, 4.29], [3.58, 5.4, 4.9], [1.78, 1.46, 5.27], [1.78, 3.9, 5.88], [-0.02, -0.05, 6.33], [3.59, 2.44, 6.76], [3.59, 4.86, 7.4], [1.78, 0.94, 7.73], [1.78, 3.41, 8.38], [1.79, 5.83, 8.83], [3.59, 1.94, 9.14], [3.65, 4.33, 9.98], [1.78, 0.48, 10.17], [1.78, 3.0, 10.93], [1.79, 5.44, 11.34], [3.62, 1.56, 11.43], [1.79, 0.34, 12.61], [3.58, 4.03, 12.63], [3.61, 1.66, 13.7], [1.79, 5.55, 13.86], [1.79, 3.11, 14.32], [1.79, 0.64, 15.04], [3.58, 4.54, 15.31], [3.61, 2.12, 16.02], [1.79, 6.02, 16.41], [1.79, 3.56, 16.87], [1.79, 1.09, 17.48], [3.58, 5.02, 17.86], [3.59, 2.56, 18.45], [-0.01, 0.08, 18.9], [1.79, 4.01, 19.36], [1.79, 1.55, 19.96], [3.58, 5.49, 20.34], [3.58, 3.0, 20.94], [3.58, 0.55, 21.41], [1.79, 4.46, 21.79], [1.79, 2.02, 22.51], [3.58, 5.97, 22.79], [5.36, 12.39, 2.46], [3.57, 8.44, 2.72], [3.57, 10.86, 3.45], [5.36, 6.94, 3.83], [5.35, 9.38, 4.29], [5.36, 11.85, 4.9], [3.56, 7.9, 5.28], [3.56, 10.36, 5.89], [1.79, 6.37, 6.33], [5.34, 8.88, 6.77], [5.35, 11.31, 7.4], [3.54, 7.38, 7.76], [3.53, 9.85, 8.41], [3.57, 12.32, 8.82], [5.34, 8.39, 9.15], [5.27, 10.76, 9.99], [3.55, 6.87, 10.18], [3.26, 9.27, 11.28], [3.54, 11.88, 11.36], [5.31, 8.01, 11.44], [3.57, 6.66, 12.56], [5.34, 10.47, 12.62], [5.33, 8.1, 13.71], [3.6, 12.04, 13.91], [3.54, 9.59, 14.29], [3.51, 7.07, 14.98], [5.36, 10.99, 15.31], [5.34, 8.56, 16.02], [3.61, 12.5, 16.4], [3.56, 10.03, 16.86], [3.55, 7.53, 17.44], [5.37, 11.47, 17.86], [5.35, 9.01, 18.45], [1.79, 6.51, 18.91], [3.57, 10.47, 19.36], [3.57, 8.0, 19.95], [5.37, 11.94, 20.34], [5.36, 9.45, 20.94], [5.36, 7.0, 21.41], [3.57, 10.91, 21.79], [3.57, 8.47, 22.51], [5.36, 12.41, 22.78], [0.34, 9.25, 11.32]], "top_of_the_easiest_route_A": [[0.0, 8.95, 0.0], [1.79, 12.72, 0.0], [0.0, 11.37, 1.13], [1.79, 7.45, 1.27], [1.79, 9.88, 1.74], [1.79, 9.88, 23.51], [1.79, 7.45, 23.97], [0.0, 11.37, 24.11], [1.79, 2.5, 0.0], [3.58, 6.27, 0.0], [1.79, 4.93, 1.13], [3.58, 1.01, 1.27], [3.58, 3.43, 1.74], [3.58, 3.43, 23.51], [3.58, 1.01, 23.97], [1.79, 4.93, 24.11], [3.58, 8.95, 0.0], [5.36, 12.72, 0.0], [3.58, 11.37, 1.13], [5.36, 7.45, 1.27], [5.36, 9.88, 1.74], [5.36, 9.88, 23.51], [5.36, 7.45, 23.97], [3.58, 11.37, 24.11], [1.79, 12.42, 2.46], [0.0, 8.48, 2.73], [-0.0, 10.91, 3.45], [1.79, 7.0, 3.83], [1.78, 9.46, 4.31], [1.78, 11.96, 4.9], [-0.0, 8.01, 5.29], [-0.0, 10.48, 5.89], [-1.79, 6.53, 6.33], [1.78, 9.02, 6.82], [1.78, 11.49, 7.38], [-0.0, 7.55, 7.8], [-0.0, 10.03, 8.4], [0.01, 12.51, 8.83], [1.79, 8.59, 9.28], [1.79, 11.02, 9.92], [-0.02, 7.12, 10.26], [-0.02, 9.59, 11.02], [0.01, 12.04, 11.35], [-0.01, 6.8, 12.7], [1.91, 10.64, 12.51], [1.2, 8.76, 13.89], [0.0, 11.74, 13.87], [-1.13, 8.81, 13.86], [-0.0, 6.91, 15.1], [1.81, 10.8, 15.29], [1.84, 8.34, 16.09], [-0.0, 12.3, 16.38], [-0.01, 9.82, 16.8], [-0.0, 7.38, 17.51], [1.77, 11.31, 17.84], [1.79, 8.87, 18.48], [-1.79, 6.38, 18.93], [-0.0, 10.34, 19.36], [-0.0, 7.89, 19.98], [1.78, 11.84, 20.34], [1.79, 9.37, 20.95], [1.79, 6.93, 21.42], [-0.0, 10.85, 21.79], [0.0, 8.44, 22.52], [1.79, 12.38, 22.78], [3.58, 5.97, 2.46], [1.79, 2.03, 2.73], [1.79, 4.46, 3.45], [3.58, 0.55, 3.83], [3.58, 3.01, 4.31], [3.58, 5.51, 4.9], [1.79, 1.56, 5.29], [1.8, 4.03, 5.88], [0.0, 0.09, 6.34], [3.58, 2.57, 6.82], [3.58, 5.05, 7.39], [1.8, 1.1, 7.78], [1.8, 3.59, 8.36], [1.78, 6.07, 8.83], [3.57, 2.14, 9.3], [3.57, 4.58, 9.92], [1.8, 0.63, 10.23], [1.76, 3.16, 10.88], [1.73, 5.61, 11.34], [3.5, 1.69, 11.72], [1.81, 0.25, 12.67], [3.45, 4.18, 12.49], [1.74, 5.48, 13.9], [1.84, 2.91, 14.16], [1.84, 0.42, 15.07], [3.55, 4.36, 15.29], [3.53, 1.9, 16.05], [1.78, 5.84, 16.44], [1.79, 3.4, 16.87], [1.77, 0.91, 17.51], [3.59, 4.86, 17.85], [3.57, 2.42, 18.46], [0.0, -0.07, 18.92], [1.8, 3.9, 19.37], [1.79, 1.45, 19.98], [3.58, 5.4, 20.34], [3.58, 2.93, 20.95], [3.57, 0.48, 21.42], [1.79, 4.4, 21.8], [1.79, 1.99, 22.52], [3.58, 5.94, 22.78], [5.36, 12.42, 2.45], [3.57, 8.48, 2.73], [3.57, 10.91, 3.45], [5.36, 7.0, 3.83], [5.36, 9.46, 4.3], [5.36, 11.95, 4.89], [3.57, 8.01, 5.29], [3.57, 10.47, 5.88], [1.78, 6.53, 6.33], [5.37, 9.02, 6.79], [5.36, 11.49, 7.36], [3.57, 7.55, 7.78], [3.57, 10.04, 8.35], [3.58, 12.51, 8.82], [5.37, 8.58, 9.23], [5.37, 11.04, 9.88], [3.57, 7.08, 10.22], [3.62, 9.62, 10.87], [3.63, 12.07, 11.35], [5.37, 8.12, 11.57], [3.57, 6.68, 12.67], [5.36, 10.51, 12.6], [5.36, 7.84, 13.82], [3.62, 11.92, 13.9], [3.56, 9.38, 14.21], [3.52, 6.88, 15.07], [5.38, 10.79, 15.29], [5.37, 8.39, 16.06], [3.59, 12.29, 16.45], [3.58, 9.85, 16.87], [3.6, 7.36, 17.51], [5.37, 11.31, 17.87], [5.37, 8.87, 18.48], [1.79, 6.38, 18.92], [3.57, 10.35, 19.37], [3.58, 7.9, 19.98], [5.36, 11.85, 20.35], [5.36, 9.38, 20.95], [5.36, 6.93, 21.42], [3.58, 10.85, 21.8], [3.58, 8.44, 22.52], [5.36, 12.38, 22.78], [1.86, 8.14, 11.71]]}, "notes_on_the_results": {"doubts": ["For Zn as an interstitial, or on a site beside an interstitial Cu atom, at the boundary: its highest hop along [2-30] moves 3 atoms at once, by 7.6 Å in all, in a cell only 8.4 Å wide, so its barrier may depend on that width."]}, "run_times": ["search for forms and paths on the learned potential PET-MAD, 15 runs (107 to 151 atoms): 2 to 2,328 s each on 8 vCPUs (AMD EPYC, Intel Xeon).", "search for forms and paths on the learned potential PET-MAD, 2 runs (149 to 151 atoms): 1,445 to 1,703 s each on 16 vCPUs (AMD EPYC, Intel Xeon).", "force constants on the learned potential PET-MAD, from which DFT's optimiser starts, 21 runs (149 to 151 atoms): 45 to 244 s each on 8 vCPUs (AMD EPYC, Intel Xeon).", "r²SCAN relaxations of forms, paths and saddles in the DFT code, 23 runs (149 to 151 atoms): 10 to 62 s each on one H100.", "r²SCAN single point, with a search for lower electronic states, in the DFT code, 21 runs (149 to 151 atoms): 45 to 57 s each on one H100.", "PBEsol stresses of the perfect crystal, for its lattice, in the DFT code (1 atoms): 4 s on 16 vCPUs (AMD EPYC).", "PBEsol single point, with a search for lower electronic states, in the DFT code, 11 runs (149 to 151 atoms): 22 to 31 s each on one H100.", "RPBE stresses of the perfect crystal, for its lattice, in the DFT code (1 atoms): 5 s on 16 vCPUs (AMD EPYC).", "RPBE single point, with a search for lower electronic states, in the DFT code, 11 runs (149 to 151 atoms): 24 to 38 s each on one H100.", "r²SCAN single point, with a search for lower electronic states, in the DFT code, 7 runs (107 to 150 atoms): 29 to 49 s each on one H200.", "PBEsol single point, with a search for lower electronic states, in the DFT code (150 atoms): 27 s on one H200.", "RPBE single point, with a search for lower electronic states, in the DFT code (150 atoms): 25 s on one H200.", "r²SCAN relaxations of forms, paths and saddles in the DFT code, 11 runs (107 to 108 atoms): 127 to 453 s each on 8 vCPUs (AMD EPYC, Intel Xeon).", "PBEsol single point, with a search for lower electronic states, in the DFT code, 5 runs (107 to 108 atoms): 311 to 593 s each on 8 vCPUs (AMD EPYC, Intel Xeon).", "RPBE single point, with a search for lower electronic states, in the DFT code, 5 runs (107 to 108 atoms): 339 to 633 s each on 8 vCPUs (AMD EPYC, Intel Xeon).", "r²SCAN single point, with a search for lower electronic states, in the DFT code (108 atoms): 371 s on 16 vCPUs (AMD EPYC)."]}